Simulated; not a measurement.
{"property": "binding of a point defect to a dislocation", "host": "Zr", "host_structure": "hcp", "dislocation": "prismatic ⟨a⟩ edge dislocation", "burgers_vector": "1/3⟨11-20⟩, 3.18 Å long", "line": "[0001]", "glide_plane": "{1-100}", "defect": "Cu in place of Zr", "series": ["Substitutes for Zr, and its vacancy, at the prismatic ⟨a⟩ edge dislocation in Zr, by defect", "Cu in place of Zr at the dislocations of Zr, by dislocation", "Substitutional Cu at the prismatic ⟨a⟩ edge dislocation in hcp elements, by host"], "definition": "The defect's energy in the perfect crystal less that at its best place found at the core, each over the same cell without it, so that a positive value means attraction. The defect is defined by the atoms added and removed, and may take any shape.", "cell": "A periodic cell of 648 atoms, 10.2 Å long along the line, has two straight dislocations of opposite sign. Each lies 25 Å from the nearest other, and the cell was strained to cancel its mean normal stresses across the line, which leaves shear stresses of up to 0.1 GPa. Like dislocations repeat every 43 Å on a glide plane, which makes a split or spread core narrower than a lone one. One dislocation takes the defect.", "method": "Plane-wave PAW DFT in our DFT code, at 0 K, with no vibrations or spin–orbit coupling. Every run has a cutoff of 330 eV (the middle of its fade, and below the program's default for many elements) and Gaussian smearing of 0.25 eV. PBEsol relaxed the structures, at its own lattice. The values in r²SCAN and RPBE are single points on those, scaled to each one's own volume. Each supercell's energy follows our DFT code's search for lower electronic states, magnetic ones included. The reference is a perfect supercell of 256 atoms with the same length along the line. Forces are under 0.02 eV/Å, with the atoms over 13 Å across the line from the defect held, on a 1×1×2 k-mesh that is shifted by a quarter step. Half-shifted meshes of 2×2×6 and 3×3×6 in the two cells, run from the same moments with no new search, change PBEsol's binding by +0.02 eV, which is added to each method's value. They also decide between places within 0.08 eV.", "search": "At the core the learned potential PET-MAD made 47 relaxations, from unlike sites and from random leaps. DFT relaxed 4 structures: the lowest of those and some sites picked for their strain or bonding. The perfect crystal was searched likewise, with 1 in DFT.", "known_errors": "This kind of calculation narrowly missed its check against measurements. r²SCAN gave 9 of 13 bindings within a factor of 1.5 (median error 18%), while H in Al, N in Fe, O in Ta and Ag in Al were 36 to 70% too weak. Differences between like cases had 13 of 16 signs right, but a median error of 53%, where 50% was allowed. That covers only the hosts Al, Fe, Ni, Cu, Ag, Ta and W. In a test with embedded-atom potentials, this cell bound a vacancy 27% more strongly in Mg and 57% more strongly in Zr than a cell over twice as wide. In 5 DFT repeats, a line at least half as long again changed the binding by 0.015 eV (3%) on average. In 11 random cases, a search twice as wide and from another seed changed none by over 0.03 eV (3%). On nine bindings in Al, Cu, Mo and W, eight of them in smaller cells, r²SCAN in VASP differed by 0.012 eV (2%) on average, and by at most 0.035 eV (9%). On 27 in Al, Nb and Ta it differed by 0.029 eV (4%) on average, and most for Fe, whose moments differed too: by 0.12 eV (14%) in Ta, and by 0.23 eV in Nb, where our DFT code found no binding. In 58 tests of r²SCAN, PBEsol and RPBE on small cells, these settings gave forces within 0.5% of those at 600 eV with the default cores.", "binding_energy_eV": {"PBEsol": 0.83, "r²SCAN": 1.09, "RPBE": 0.92}, "agreement": "All find attraction. They span 0.26 eV, or 27% of their mean size.", "by_place": {"about": "PBEsol's binding at each unlike place that it relaxed, on the relaxations' mesh, plus the finer meshes' change of the best place's binding. So the other rows can be 0.1 eV off.", "columns": ["x from the core's middle (Å)", "y", "the clean site's volume (% over the crystal's)", "nearest atoms", "binding (eV)"], "rows": [[1.0, -1.4, -4.2, "11 Zr at 2.71–3.32 Å", 0.83], [4.0, -1.3, -3.3, "11 Zr at 2.70–3.32 Å", 0.65], [19.2, 3.0, 0.0, "12 Zr at 3.05–3.18 Å", 0.03, "between the dislocations"], [1.2, 2.2, 9.0, "7 Zr at 2.64–3.26 Å", -0.47]]}, "structures_in_PBEsol": {"about": "Of the main states. Atoms are given in Å from the guest, with z along the line, and at the core y normal to {1-100}. The crystal's nearest neighbours are 3.17 Å apart. A Löwdin charge depends on its basis, and suits only a comparison of the two places.", "clean_core": {"atoms_unlike_the_crystal's_by_common_neighbour_analysis_in_5.12_ang_of_line": {"other": 16}}, "at_the_core": {"ang_from_the_core's_middle": 1.7, "side": "the extra half-plane's (compressed)", "clean_site's_Voronoi_volume_percent_over_the_crystal's": -4.2, "nearest_atoms": "11 Zr at 2.71–3.32 Å", "ang_off_its_site": 0.16, "host_atoms_that_moved_over_0.3_bonds": 0, "Lowdin_charge_e": 0.58, "moment_added_to_the_cell_muB": 0.0, "atoms": ["Cu 0.00 0.00 0.00", "Zr 2.71 -0.12 0.00", "Zr 0.07 2.71 0.00", "Zr -2.71 -0.16 0.00", "Zr 0.01 -1.55 2.30", "Zr 0.01 -1.55 -2.30", "Zr -1.48 1.14 -2.60", "Zr -1.48 1.14 2.60", "Zr 1.48 1.15 -2.64", "Zr 1.48 1.15 2.64", "Zr -1.52 -2.94 0.00", "Zr 1.56 -2.92 0.00", "Zr -2.97 -1.77 2.56", "Zr -2.97 -1.77 -2.56", "Zr 2.98 -1.77 2.56", "Zr 2.98 -1.77 -2.56", "Zr -3.24 2.86 0.00", "Zr 3.43 2.89 0.00"]}, "in_the_perfect_crystal": {"nearest_atoms": "12 Zr at 3.07–3.11 Å", "ang_off_its_site": 0.0, "host_atoms_that_moved_over_0.3_bonds": 0, "Lowdin_charge_e": 0.56, "moment_added_to_the_cell_muB": 0.0, "atoms": ["Cu 0.00 0.00 0.00", "Zr 0.00 1.77 -2.50", "Zr 1.54 -0.89 2.50", "Zr -1.54 -0.89 -2.50", "Zr 0.00 1.78 2.51", "Zr 1.54 -0.89 -2.51", "Zr -1.54 -0.89 2.51", "Zr -3.10 0.04 0.00", "Zr 1.59 2.67 0.00", "Zr 1.52 -2.71 0.00", "Zr 3.10 0.04 0.00", "Zr -1.52 -2.71 0.00", "Zr -1.59 2.67 0.00", "Zr 3.19 1.84 2.58", "Zr 3.19 1.84 -2.58", "Zr -3.19 1.84 -2.58", "Zr 0.00 -3.69 2.58", "Zr 0.00 -3.69 -2.58", "Zr -3.20 1.84 2.58"]}}, "run_times": ["PBEsol relaxation of the host alone in the dipole's cell, with a search for lower electronic states, in our DFT code (648 atoms): 279 s on one H100.", "a search of a defect's sites and shapes, with the learned potential PET-MAD, 2 runs (256 to 648 atoms): 94 to 140 s each on 16 vCPUs (AMD EPYC).", "PBEsol relaxation of the defect in the dipole's cell, with a search for lower electronic states, in our DFT code, 4 runs (648 atoms): 226 to 267 s each on one H100.", "PBEsol single point of the host alone in the dipole's cell, on a finer mesh, in our DFT code (648 atoms): 116 s on one H100.", "PBEsol single point of the defect in the dipole's cell, on a finer mesh, in our DFT code (648 atoms): 136 s on one H100.", "r²SCAN single point of the defect in the dipole's cell, with a search for lower electronic states, in our DFT code (648 atoms): 453 s on one H100.", "r²SCAN single point of the host alone in the dipole's cell, with a search for lower electronic states, in our DFT code (648 atoms): 447 s on one H100.", "RPBE single point of the defect in the dipole's cell, with a search for lower electronic states, in our DFT code (648 atoms): 210 s on one H100.", "RPBE single point of the host alone in the dipole's cell, with a search for lower electronic states, in our DFT code (648 atoms): 210 s on one H100.", "PBEsol relaxation of the host alone in the perfect supercell, with a search for lower electronic states, in our DFT code (256 atoms): 39 s on one H100.", "PBEsol relaxation of the defect in the perfect supercell, with a search for lower electronic states, in our DFT code (256 atoms): 46 s on one H100.", "PBEsol single point of the host alone in the perfect supercell, on a finer mesh, in our DFT code (256 atoms): 26 s on one H100.", "PBEsol single point of the defect in the perfect supercell, on a finer mesh, in our DFT code (256 atoms): 34 s on one H100.", "r²SCAN single point of the defect in the perfect supercell, with a search for lower electronic states, in our DFT code (256 atoms): 74 s on one H100.", "r²SCAN single point of the host alone in the perfect supercell, with a search for lower electronic states, in our DFT code (256 atoms): 64 s on one H100.", "RPBE single point of the defect in the perfect supercell, with a search for lower electronic states, in our DFT code (256 atoms): 43 s on one H100.", "RPBE single point of the host alone in the perfect supercell, with a search for lower electronic states, in our DFT code (256 atoms): 40 s on one H100."]}